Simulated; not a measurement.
{"property": "wetting of a surface by a metal: the energies of its first pseudomorphic layers", "metal": "Pt", "substrate": "Al(100)", "series": ["Whole layers on Al(100), by the metal", "Whole layers of Pt, by the substrate"], "slab": "The slab was cut from the bulk crystal, and its lowest 2 atoms are held. Its cell has 9 atoms.", "method": "Plane-wave PAW DFT, with a dipole correction, a 17×17 k-mesh and 0.15 eV of Gaussian smearing, from which the energies are extrapolated to none. r²SCAN+rVV10 (cutoff 570 eV) chose the structures. PBEsol (420 eV), rev-vdW-DF2 (420 eV) and RPBE (420 eV) relaxed those again wherever they give a value, with no wider search. Each of these has its own lattice constant. In the DFT code each final energy had a search for lower electronic states with collinear spins, which doesn't try every magnetic order. There is no spin–orbit, zero-point or thermal term, and no vibrations were calculated. The free atom is in each method's lowest state, which needn't be the real atom's.", "search": "Each layer has one atom in the face's smallest cell. It was relaxed from each deep hollow of the best stack so far. Each method then relaxed the best again from a shifted start with no symmetry, while the other places may be saddles. The buried layer began as the first, with its atom and the substrate's top one swapped. The face's smallest cell allows nothing with a longer period, such as a slightly denser or looser layer, a dislocation, a ripple, or an alloy or antiferromagnetic order within a layer, any of which could lie lower. The clean face is unreconstructed too, which favours wetting where the real one reconstructs.", "definitions": "A layer's energy is the best stack's with it less the best without it, for each atom, over the unstrained bulk metal. If the first is negative, a whole layer is lower than large islands on this bare surface, so the metal wets it in equilibrium. If it's positive, this pseudomorphic layer alone doesn't wet.", "known_errors": "This method missed our own mark against measurements. In r²SCAN+rVV10 the first layer's sign gave the observed growth in 29 of 35 pairs, and wrongly said 'wets' in 1 and 'does not wet' in 5, while guessing that metals alone are wetted gets 29. Most of the latter misses are cobalt's. Real growth needn't be in equilibrium, and no nitride or carbide was among those pairs. On twelve of their own faces, metals' layers, which should be zero, were within 0.04 eV of it (about 1% of their cohesive energies). The smallest cell can hold a layer that isn't stable. Growing a stack layer by layer can miss a lower one. ", "doubts": ["Some of these results are doubtful; see the notes after them."], "layers'_energies_over_the_bulk_metal_eV": {"layer 1": {"r²SCAN+rVV10": -1.14, "PBEsol": -1.1, "rev-vdW-DF2": -1.07, "RPBE": -1.24}, "layer 2": {"r²SCAN+rVV10": 0.51, "PBEsol": 0.53, "rev-vdW-DF2": 0.48, "RPBE": 0.45}, "layer 3": {"r²SCAN+rVV10": 0.08, "PBEsol": 0.08, "rev-vdW-DF2": 0.09, "RPBE": 0.08}}, "agreement_on_the_sign": {"layer 1": "all 4 methods agree", "layer 2": "all 4 methods agree", "layer 3": "all 4 methods agree"}, "first_layer's_change_of_the_surface_energy_J_per_m2": {"r²SCAN+rVV10": -2.29, "PBEsol": -2.18, "rev-vdW-DF2": -2.1, "RPBE": -2.41}, "first_layer's_binding_against_free_atoms_eV": {"r²SCAN+rVV10": 7.25, "PBEsol": 7.51, "rev-vdW-DF2": 6.98, "RPBE": 6.07}, "first_layer_buried_under_the_substrate's_top_layer_over_lying_on_it_eV": {"r²SCAN+rVV10": -0.44, "PBEsol": -0.47, "rev-vdW-DF2": -0.45, "RPBE": -0.29}, "free_atom's_unpaired_electrons": {"r²SCAN+rVV10": 2.0, "PBEsol": 2.0, "rev-vdW-DF2": 2.0, "RPBE": 2.0}, "bulk_metal_cohesive_energy_eV": {"r²SCAN+rVV10": 6.11, "PBEsol": 6.41, "rev-vdW-DF2": 5.9, "RPBE": 4.83}, "in_r²SCAN+rVV10": {"surface_cell_ang": [[2.821, 0.0], [0.0, 2.821]], "bulk_metal": "fcc, with a = 3.926 Å", "principal_strains_of_the_layers_percent": {"against its own fcc (100)": [1.6, 1.6]}, "clean_slab": {"work_function_eV": 4.38}, "with 1 layer": {"neighbours_beneath_from_the_first_layer_up": ["4 Al at 2.50 Å, and straight above Al at a depth of 3.58 Å"], "Hirshfeld_moments_from_the_first_layer_up_muB": [0.0], "top_layer's_d_band_centre_within_-10_to_8_eV_of_the_Fermi_level_eV": -2.97, "work_function_eV": 5.07, "atoms_ang": ["Al 0.000 0.000 2.000", "Al 1.410 1.410 3.995", "Al 0.000 0.000 5.998", "Al 1.410 1.410 7.988", "Al 0.000 0.000 9.995", "Al 1.410 1.410 11.995", "Al 0.000 0.000 13.983", "Al 1.410 1.410 16.008", "Al 0.000 0.000 18.080", "Pt 1.410 1.410 19.593"]}, "with 2 layers": {"neighbours_beneath_from_the_first_layer_up": ["4 Al at 2.55 Å, and straight above Al at a depth of 3.64 Å", "4 Pt at 2.83 Å, and straight above Al at a depth of 3.59 Å"], "Hirshfeld_moments_from_the_first_layer_up_muB": [0.0, 0.0], "top_layer's_d_band_centre_within_-10_to_8_eV_of_the_Fermi_level_eV": -1.79, "work_function_eV": 5.86, "atoms_ang": ["Al 0.000 0.000 2.000", "Al 1.410 1.410 3.995", "Al 0.000 0.000 5.994", "Al 1.410 1.410 7.978", "Al 0.000 0.000 9.979", "Al 1.410 1.410 11.968", "Al 0.000 0.000 13.948", "Al 1.410 1.410 15.976", "Al 0.000 0.000 18.033", "Pt 1.410 1.410 19.614", "Pt 2.821 2.821 21.626"]}, "with 3 layers": {"neighbours_beneath_from_the_first_layer_up": ["4 Al at 2.56 Å, and straight above Al at a depth of 3.65 Å", "4 Pt at 2.87 Å, and straight above Al at a depth of 3.66 Å", "4 Pt at 2.73 Å, and straight above Pt at a depth of 3.93 Å"], "Hirshfeld_moments_from_the_first_layer_up_muB": [0.04, 0.28, 0.37], "top_layer's_d_band_centre_within_-10_to_8_eV_of_the_Fermi_level_eV": -2.17, "work_function_eV": 5.86, "atoms_ang": ["Al 0.000 0.000 2.000", "Al 1.410 1.410 3.995", "Al 0.000 0.000 5.992", "Al 1.410 1.410 7.976", "Al 0.000 0.000 9.971", "Al 1.410 1.410 11.960", "Al 0.000 0.000 13.936", "Al 1.410 1.410 15.962", "Al 0.000 0.000 18.012", "Pt 1.410 1.410 19.613", "Pt 2.821 2.821 21.677", "Pt 4.232 4.232 23.546"]}, "with the buried layer": {"top_atoms_ang": ["Al 0.000 0.000 13.940", "Al 1.410 1.410 15.935", "Pt 0.000 0.000 17.668", "Al 1.410 1.410 19.511"]}}, "notes_on_the_results": {"doubts": ["The program questioned the state or energy of the free atom in PBEsol (fractionally_occupied_shell) and the free atom in rev-vdW-DF2 (fractionally_occupied_shell)."]}, "run_times": ["r²SCAN+rVV10 relaxation of a bulk metal in the DFT code, 2 runs (1 atoms): 7 to 10 s each on 8 vCPUs (AMD EPYC).", "r²SCAN+rVV10 relaxation of a clean slab (9 atoms): 28 s on 16 vCPUs (AMD EPYC).", "r²SCAN+rVV10 relaxation of whole layers, with the search for lower states, in the DFT code, 4 runs (10 to 12 atoms): 65 to 280 s each on 8 vCPUs (AMD EPYC, Intel Xeon).", "r²SCAN+rVV10 relaxation of whole layers from a shifted start, with no symmetry, in the DFT code, 8 runs (10 to 12 atoms): 41 to 331 s each on 8 vCPUs (AMD EPYC).", "PBEsol relaxation of a bulk metal in the DFT code, 2 runs (1 atoms): 5 to 7 s each on 8 vCPUs (AMD EPYC).", "PBEsol relaxation of a clean slab (9 atoms): 7 s on 16 vCPUs (AMD EPYC).", "PBEsol relaxation of whole layers, with the search for lower states, in the DFT code, 4 runs (10 to 12 atoms): 25 to 58 s each on 8 vCPUs (AMD EPYC).", "PBEsol relaxation of whole layers from a shifted start, with no symmetry, in the DFT code, 4 runs (10 to 12 atoms): 23 to 64 s each on 8 vCPUs (AMD EPYC).", "rev-vdW-DF2 relaxation of a bulk metal in the DFT code, 2 runs (1 atoms): 6 to 9 s each on 8 vCPUs (AMD EPYC).", "rev-vdW-DF2 relaxation of a clean slab (9 atoms): 8 s on 16 vCPUs (AMD EPYC).", "rev-vdW-DF2 relaxation of whole layers, with the search for lower states, in the DFT code, 4 runs (10 to 12 atoms): 34 to 49 s each on 8 vCPUs (AMD EPYC).", "rev-vdW-DF2 relaxation of whole layers from a shifted start, with no symmetry, in the DFT code, 4 runs (10 to 12 atoms): 30 to 82 s each on 8 vCPUs (AMD EPYC).", "RPBE relaxation of a bulk metal in the DFT code, 2 runs (1 atoms): 6 to 8 s each on 8 vCPUs (AMD EPYC).", "RPBE relaxation of a clean slab (9 atoms): 6 s on 16 vCPUs (AMD EPYC).", "RPBE relaxation of whole layers, with the search for lower states, in the DFT code, 4 runs (10 to 12 atoms): 27 to 97 s each on 8 vCPUs (AMD EPYC).", "RPBE relaxation of whole layers from a shifted start, with no symmetry, in the DFT code, 4 runs (10 to 12 atoms): 22 to 53 s each on 8 vCPUs (AMD EPYC).", "r²SCAN+rVV10 single point of a clean slab, with the search for lower states, in the DFT code (9 atoms): 38 s on 16 vCPUs (AMD EPYC).", "r²SCAN+rVV10 states of a free atom in the DFT code (1 atoms): 323 s on 8 vCPUs (AMD EPYC).", "PBEsol single point of a clean slab, with the search for lower states, in the DFT code (9 atoms): 17 s on 16 vCPUs (AMD EPYC).", "PBEsol states of a free atom in the DFT code (1 atoms): 16 s on 8 vCPUs (AMD EPYC).", "rev-vdW-DF2 single point of a clean slab, with the search for lower states, in the DFT code (9 atoms): 21 s on 16 vCPUs (AMD EPYC).", "rev-vdW-DF2 states of a free atom in the DFT code (1 atoms): 41 s on 8 vCPUs (AMD EPYC).", "RPBE single point of a clean slab, with the search for lower states, in the DFT code (9 atoms): 20 s on 16 vCPUs (AMD EPYC).", "RPBE states of a free atom in the DFT code (1 atoms): 24 s on 8 vCPUs (AMD EPYC)."]}